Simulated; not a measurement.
{"material": "amorphous Si₄₉La₄₆Y₅ oxynitride with 27% N", "family": "silicate, aluminate and oxynitride glasses", "design": {"Al": 0, "Mg": 0, "Sr": 0, "La": 46, "Y": 5, "Sc": 0, "Ta": 0, "Ti": 0, "nitrogen": 27}, "nominal_atomic_percent": {"Si": 19.31, "La": 18.13, "Y": 1.97, "O": 44.23, "N": 16.36}, "method": "One small cell of this glass, which a learned potential quenched from the melt. r²SCAN in the DFT code relaxed the atoms without spin, in a cell whose volume the potential had set, and HSE06 was run on the result. A gap lies between a cell's highest filled and lowest empty levels at Γ, so tail and defect states count. The formation energy is from the elements' crystals and O₂ and N₂ molecules, with no correction. The quench is many orders of magnitude faster than any real melt's, and the glass has no hydrogen or pores, so a deposited film may be denser or lighter. This composition may crystallise, unmix or lose nitrogen when it is really melted.", "check_against_measurements": "None of these values has been checked against measurements.", "atoms_in_the_cell": {"La": 14, "N": 13, "O": 35, "Si": 16, "Y": 1}, "shows_crystalline_order": false, "formation_energy_ev_per_atom": -2.797, "r2scan_gap_ev": 3.458, "hse06_gap_ev": 4.48, "relaxation": {"converged": true, "steps": 8, "energy_change_ev": -0.113, "largest_force_left_ev_per_angstrom": 0.017}, "structure_from_the_learned_potential": {"cubic_cell_side_angstrom": 10.449, "positions_angstrom": {"La": [[1.666, 0.202, 4.97], [4.695, 5.745, 6.231], [3.115, 2.433, 7.83], [8.591, 6.713, 0.372], [0.042, 0.332, 0.827], [4.064, 0.036, 1.979], [6.025, 1.679, 5.408], [5.367, 3.851, 2.238], [0.823, 6.036, 7.748], [9.878, 2.082, 7.434], [8.666, 5.368, 4.662], [4.51, 9.511, 8.022], [2.052, 6.404, 2.969], [8.51, 8.766, 7.788]], "N": [[6.461, 8.082, 9.83], [10.047, 3.646, 3.178], [2.379, 3.927, 3.365], [10.165, 9.437, 3.75], [2.247, 10.074, 0.45], [8.422, 7.859, 5.365], [5.087, 5.685, 0.364], [10.102, 4.779, 0.154], [7.539, 2.659, 7.159], [5.721, 8.045, 4.401], [2.288, 0.18, 7.393], [7.682, 4.365, 9.276], [0.466, 8.542, 6.448]], "O": [[3.793, 5.054, 8.312], [7.464, 10.19, 4.257], [1.195, 2.773, 1.04], [5.2, 7.926, 1.812], [1.662, 2.636, 5.83], [4.99, 1.825, 2.986], [6.49, 9.389, 6.529], [9.478, 7.037, 8.801], [3.028, 8.528, 3.755], [1.36, 1.357, 2.997], [10.294, 10.243, 8.53], [7.389, 3.297, 3.815], [7.138, 6.25, 2.761], [7.952, 3.37, 1.324], [6.968, 5.338, 6.618], [8.845, 1.235, 2.728], [9.185, 2.146, 9.87], [4.569, 3.162, 10.041], [9.421, 4.617, 6.978], [2.306, 5.263, 5.745], [8.483, 9.271, 0.673], [0.148, 6.777, 4.341], [2.505, 4.855, 0.145], [3.794, 7.992, 10.054], [1.19, 3.476, 8.812], [3.844, 7.981, 6.304], [1.671, 8.283, 8.809], [5.929, 0.181, 0.553], [1.409, 7.475, 0.94], [9.532, 0.983, 5.39], [4.605, 5.853, 3.497], [5.07, 1.292, 7.749], [4.116, 3.414, 5.594], [7.396, 0.009, 9.004], [4.258, 10.336, 5.068]], "Si": [[4.19, 8.723, 4.883], [7.052, 9.617, 10.384], [1.116, 3.985, 10.38], [9.057, 0.214, 4.04], [4.052, 4.737, 9.9], [1.105, 9.483, 7.761], [2.216, 8.476, 10.405], [8.82, 3.677, 10.33], [2.557, 3.785, 5.046], [10.07, 8.22, 4.959], [5.186, 7.338, 0.229], [7.069, 8.815, 5.115], [1.117, 2.967, 2.741], [5.723, 6.978, 3.07], [8.612, 2.886, 2.795], [7.842, 4.302, 7.563]], "Y": [[6.567, 2.077, 9.17]]}}, "structure_relaxed_by_dft": {"cubic_cell_side_angstrom": 10.449, "positions_angstrom": {"La": [[1.664, 0.191, 4.966], [4.681, 5.736, 6.248], [3.111, 2.434, 7.809], [8.546, 6.713, 0.354], [0.053, 0.364, 0.79], [4.106, 10.444, 2.052], [6.052, 1.666, 5.397], [5.366, 3.84, 2.253], [0.789, 6.025, 7.817], [9.885, 2.094, 7.391], [8.65, 5.383, 4.67], [4.555, 9.545, 8.037], [2.052, 6.386, 2.965], [8.541, 8.804, 7.769]], "N": [[6.474, 8.049, 9.858], [10.035, 3.673, 3.178], [2.388, 3.902, 3.347], [10.175, 9.444, 3.765], [2.249, 10.059, 0.514], [8.423, 7.869, 5.383], [5.053, 5.674, 0.383], [10.101, 4.783, 0.124], [7.541, 2.682, 7.172], [5.721, 8.041, 4.4], [2.336, 0.162, 7.406], [7.668, 4.414, 9.284], [0.443, 8.612, 6.455]], "O": [[3.813, 5.003, 8.307], [7.459, 10.17, 4.199], [1.192, 2.776, 1.042], [5.184, 7.91, 1.82], [1.655, 2.631, 5.807], [4.988, 1.835, 3.031], [6.506, 9.451, 6.489], [9.474, 7.038, 8.79], [3.025, 8.468, 3.797], [1.293, 1.36, 3.016], [10.336, 10.261, 8.57], [7.393, 3.31, 3.814], [7.146, 6.26, 2.767], [7.945, 3.377, 1.309], [6.953, 5.332, 6.617], [8.84, 1.252, 2.714], [9.158, 2.165, 9.832], [4.572, 3.151, 10.057], [9.42, 4.639, 6.998], [2.312, 5.251, 5.736], [8.511, 9.262, 0.592], [0.146, 6.772, 4.363], [2.491, 4.844, 0.107], [3.817, 8.029, 10.053], [1.176, 3.417, 8.823], [3.89, 8.006, 6.339], [1.679, 8.281, 8.827], [5.939, 0.134, 0.602], [1.473, 7.43, 0.938], [9.464, 0.998, 5.37], [4.618, 5.839, 3.508], [5.084, 1.313, 7.727], [4.13, 3.41, 5.573], [7.319, 10.448, 8.98], [4.25, 10.339, 4.992]], "Si": [[4.194, 8.718, 4.901], [7.051, 9.604, 10.372], [1.105, 3.972, 10.372], [9.049, 0.213, 4.009], [4.051, 4.717, 9.903], [1.134, 9.494, 7.787], [2.235, 8.477, 10.424], [8.807, 3.695, 10.308], [2.559, 3.776, 5.032], [10.066, 8.225, 4.964], [5.174, 7.325, 0.235], [7.071, 8.818, 5.094], [1.098, 2.966, 2.742], [5.723, 6.972, 3.072], [8.607, 2.898, 2.782], [7.834, 4.323, 7.582]], "Y": [[6.568, 2.089, 9.175]]}}, "run_times": ["a learned potential's quench at 7 K/ps in LAMMPS, 4 melts to a run, 4 runs (401 atoms): 3,003 to 3,776 s each on 4 vCPUs (AMD EPYC).", "a learned potential's quench of 6 small cells in LAMMPS (81 atoms): 211 s on 4 vCPUs (AMD EPYC).", "r²SCAN relaxation, 6 runs (79 to 81 atoms): 29 to 181 s each on 16 vCPUs (AMD EPYC, Intel Xeon).", "r²SCAN single point, 6 runs (79 to 81 atoms): 7 to 12 s each on 16 vCPUs (AMD EPYC).", "HSE06 single point, 6 runs (79 to 81 atoms): 15 to 36 s each on 16 vCPUs (AMD EPYC)."]}